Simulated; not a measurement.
{"material": "C2/m CuAl(001) on P4/nmm SnO(001)", "family": "metals on semiconductors and insulators", "design": {"substrate": "SnO", "film": "CuAl", "fit": 1}, "method": "One abrupt interface between two stoichiometric slabs in vacuum, at 0 K, with the film strained to the substrate. Indices are on the axes of each space group's standard setting. Each crystal was relaxed beforehand in r²SCAN+rVV10 in VASP. The learned potential PET-MAD ranked its faces and endings, and with D3 chose the arrangement, and but for magnetic metals and some other magnets set the film's thinning and inner displacements and each slab's far face, which DFT holds as they are. r²SCAN+rVV10 in our DFT code (PAW, 480 eV, dipole correction) relaxed up to 6 Å on each side of the interface, and the same atoms of each slab alone, for up to three pairs of endings. The values are those of the pair with the highest work of separation less the cost of its two cuts, which is the potential's less what the bare slabs gain in DFT. Band edges are those of the unstrained bulk crystals in HSE06, plus any spin–orbit shift from r²SCAN in VASP, lined up by the atoms' potentials in each slab's middle, and followed to the interface along any field there.", "check_against_measurements": {"summary": "The barriers were compared with published measurements on 249 pairs, whatever face was measured and with a pair's two barriers related by its measured gap, and were 0.45 eV off for electrons and 0.53 for holes (root mean square), with the largest misses on wide gaps. Their differences between two substrates under one metal beat predicting none, though for electrons only narrowly without the gaps of over 5 eV, but those between two metals on one substrate didn't: they were 0.44 eV off against 0.38, though 70% of those measured at 0.2 eV or more had the right sign. The works were compared with those of 62 pairs, mostly from liquid drops on ceramics or glass and then raised by 28% (the median by which the solid metals' calculated surface energies exceed their liquids' measured surface tensions), and were 0.76 J/m² too high on average, most of all on nitrides, SiC and diamond, and their differences were worse than predicting none (1.04 against 0.54 J/m²). The dipole is unchecked. Where two metals' barriers were calculated to differ by 0.65 eV or more, the measured difference was typically a third of that, so a ranking of metals is the calculation's, and may not hold in real contacts. The 25 electron barriers that were calculated at 0.6 eV or less, with 1.5 eV or more for holes, were 0.5 eV too low on average. About a fifth of the library was added after this comparison: most of its magnets, ordered alloys and semimetals, every crystal of over 24 atoms, and those with Pr, Nd or a noble gas. Eleven electron barriers with those metals, seven of them Cr's, were then 0.77 eV off, or 0.43 without Cr on BN, which was 2.2 eV too low. Three more were stopped unfinished.", "properties": {"electron barrier": {"bar": "missed, with an error in a change of substrate of 0.63 eV, against a bar of 0.40 and 1.31 for predicting no change", "least_change_taken_as_resolved": "0.65 eV"}, "hole barrier": {"bar": "missed, with an error in a change of substrate of 0.80 eV, against a bar of 0.40 and 1.71 for predicting no change", "least_change_taken_as_resolved": "0.8 eV"}}, "failed": {"a barrier's change between two metals on one substrate": "an error of 0.44 eV, against a bar of 0.40 and 0.38 for predicting no change", "work of separation": "an error in a change of 1.04 J/m², against a bar of 0.45 and 0.54 for predicting no change"}}, "known_limit": "Against measurements of liquid metals on crystals with a gap, this method's works of separation did worse than predicting no change. They are those of ideal, clean faces, and can be many times the measured ones, above all on diamond, SiC and nitrides.", "warnings": ["Nothing tests how far the two crystals would react in time, or whether this interface could be grown. Other faces, endings or oxygen contents can give very different values."], "caution": "Some of these results are doubtful; see the notes after them.", "substrate": {"formula": "SnO", "space_group": "P4/nmm", "lattice_lengths_A": [3.797, 3.797, 4.771], "face": "(001)", "cells_in_the_ending": 1, "outer_planes_before_relaxing": "Sn, O₂ at 1.2 Å, Sn at 2.3 Å", "on_the_relaxed_bare_face": "each element's outermost atom lies at a depth of 0.0 Å for Sn and 1.2 Å for O", "hse06_gap_eV": 0.24, "r2scan_rvv10_gap_without_spin_orbit_coupling_eV": -0.01, "spin_orbit_coupling_included": true, "bare_ionisation_energy_eV": 4.37, "bare_electron_affinity_eV": 4.13}, "film": {"formula": "CuAl", "space_group": "C2/m", "lattice_lengths_A": [11.932, 4.062, 6.834], "face": "(001)", "cells_in_the_ending": 1, "outer_planes_before_relaxing": "Cu₂, Al₂ at 1.4 Å, Al at 1.7 Å, Cu₂ at 3.0 Å", "on_the_relaxed_bare_face": "each element's outermost atom lies at a depth of 0.0 Å for Cu and 1.1 Å for Al", "note": "The lattice lengths are the unstrained crystal's, and the bare levels the strained film's.", "bare_work_function_eV": 4.44}, "fit": "3 cells of CuAl(001) on 5 of SnO(001), with [130] along [120], in 72.1 Å² and 190 atoms; the film is strained by +0.6% and −1.5% in the plane and +0.3% along its normal", "values": {"electron_barrier_eV": -0.3, "hole_barrier_eV": 0.54, "work_of_separation_J_per_m2": 1.03, "shortest_distance_across_A": 2.49, "interface_dipole_eV": 0.61}, "standard_errors": {"electron_barrier_eV": 0.3, "hole_barrier_eV": 0.3, "interface_dipole_eV": 0.3}, "definitions": {"electron_barrier_eV": "The substrate's conduction edge less the Fermi level.", "hole_barrier_eV": "The Fermi level less the substrate's valence edge.", "work_of_separation_J_per_m2": "The energy to part the interface into two relaxed slabs, with the film still strained.", "shortest_distance_across_A": "The shortest distance between an atom of the substrate and one of the film.", "interface_dipole_eV": "How far joining raises the film's levels against the substrate's, from where a common vacuum level puts them.", "standard_errors": "Rough allowances for tied endings, a field in a slab, charge in r²SCAN's bands or a semimetal's gap on the k-mesh. They aren't statistical, and leave out the method's own error."}, "search": ["the learned potential PET-MAD, with D3's dispersion, relaxed 48 placings of 3 pairs of endings, and has a work of separation of 1.21 J/m² for this one", "SnO ends, before relaxing and in one cell of its face, in Sn, O₂ at 1.2 Å, Sn at 2.3 Å", "CuAl ends, before relaxing and in one cell of its face, in Cu₂, Al₂ at 1.4 Å, Al at 1.7 Å, Cu₂ at 3.0 Å"], "other_endings": ["in the same DFT with CuAl ending in Cu₂, CuAl₂ at 1.3 Å, Cu₂ at 2.7 Å, which ranks 0.10 J/m² behind: electron barrier −0.27 eV, hole barrier 0.51 eV, dipole +0.95 eV and work of separation 1.05 J/m², with a bare work function of 4.81 eV for CuAl and Cu–Sn nearest across (its joined cell's furthest atom, of O, moved 0.29 Å; less sure, for charge in r²SCAN's own bands and a negative barrier)", "in the same DFT with CuAl ending in CuAl₂, Cu₂ at 1.3 Å, Al₂ at 2.7 Å, which ranks 0.35 J/m² behind: electron barrier 0.00 eV, hole barrier 0.24 eV, dipole −0.18 eV and work of separation 0.68 J/m², with a bare work function of 3.95 eV for CuAl and Cu–Sn nearest across (its joined cell's furthest atom, of Sn, moved 0.61 Å; less sure, for charge in r²SCAN's own bands)"], "bonding": "shortest distance across 2.49 Å (Cu–Sn, the film's atom first); contacts within 1.17 times their covalent radii and 0.7 Å of both atoms' shortest: Cu–Sn 8.3 per nm² at 2.49–2.71 Å", "structure": {"cell_A": [[3.797, 7.594, 0.0], [-7.594, 3.797, 0.0], [0.0, 0.0, 53.76]], "symbols": "Sn O O Sn Sn O O Sn Sn O O Sn Sn O O Sn Sn O O Sn Sn O O Sn Sn O O Sn Sn O O Sn Sn O O Sn Sn O O Sn Sn O O Sn Sn O O Sn Sn O O Sn Sn O O Sn Sn O O Sn Sn O O Sn Sn O O Sn Sn O O Sn Sn O O Sn Sn O O Sn Sn O O Sn Sn O O Sn Sn O O Sn Sn O O Sn Sn O O Sn Al Cu Al Cu Cu Al Al Al Cu Cu Al Cu Al Cu Cu Al Al Al Cu Cu Al Cu Al Cu Cu Al Al Al Cu Cu Al Cu Al Cu Cu Al Al Al Cu Cu Al Cu Al Cu Cu Al Al Al Cu Cu Al Cu Al Cu Cu Al Al Al Cu Cu Al Cu Al Cu Cu Al Al Al Cu Cu Al Cu Al Cu Cu Al Al Al Cu Cu Al Cu Al Cu Cu Al Al Al Cu Cu", "substrate_atoms": 100, "positions_from_the_learned_potential_A": [[-3.8, 5.7, 7.24], [-3.8, 3.8, 8.4], [-1.9, 5.7, 8.4], [-1.9, 3.8, 9.55], [-3.8, 5.7, 12.14], [-3.8, 3.8, 13.29], [-1.9, 5.7, 13.29], [-1.9, 3.8, 14.45], [-3.8, 5.7, 16.91], [-3.8, 3.8, 18.06], [-1.9, 5.7, 18.06], [-1.9, 3.8, 19.22], [-3.8, 5.7, 21.68], [-3.8, 3.8, 22.84], [-1.9, 5.7, 22.84], [-1.9, 3.8, 23.99], [-3.71, 5.77, 26.71], [-3.79, 3.84, 27.74], [-1.89, 5.7, 28.06], [-1.97, 3.74, 29.02], [-3.8, 9.5, 7.24], [-3.8, 7.6, 8.4], [-1.9, 9.5, 8.4], [-1.9, 7.6, 9.55], [-3.8, 9.49, 12.14], [-3.8, 7.59, 13.29], [-1.9, 9.49, 13.29], [-1.9, 7.59, 14.45], [-3.8, 9.49, 16.91], [-3.8, 7.59, 18.06], [-1.9, 9.49, 18.06], [-1.9, 7.59, 19.22], [-3.8, 9.49, 21.68], [-3.8, 7.59, 22.84], [-1.9, 9.49, 22.84], [-1.9, 7.59, 23.99], [-3.75, 9.44, 26.65], [-3.72, 7.65, 27.99], [-1.84, 9.52, 27.84], [-1.79, 7.65, 29.04], [-0.0, 1.9, 7.24], [-0.01, 0.0, 8.4], [-5.7, 5.7, 8.4], [-5.7, 3.8, 9.55], [-0.0, 1.9, 12.14], [0.0, 0.0, 13.29], [-5.7, 5.7, 13.29], [-5.7, 3.8, 14.45], [-0.0, 1.9, 16.91], [0.0, 0.0, 18.06], [-5.7, 5.7, 18.06], [-5.7, 3.8, 19.22], [-0.0, 1.9, 21.68], [0.0, 0.0, 22.84], [-5.7, 5.7, 22.84], [-5.7, 3.8, 23.99], [-0.05, 1.91, 26.63], [-3.79, 11.37, 27.77], [-5.69, 5.77, 27.73], [-5.67, 3.84, 28.84], [-0.0, 5.7, 7.24], [-0.01, 3.8, 8.4], [1.89, 5.7, 8.4], [1.89, 3.8, 9.55], [-0.0, 5.7, 12.14], [-0.0, 3.8, 13.29], [1.9, 5.7, 13.29], [1.9, 3.8, 14.45], [-0.0, 5.7, 16.91], [-0.0, 3.8, 18.06], [1.9, 5.7, 18.06], [1.9, 3.8, 19.22], [-0.0, 5.7, 21.68], [-0.0, 3.8, 22.84], [1.9, 5.7, 22.84], [1.9, 3.8, 23.99], [-0.09, 5.63, 26.67], [-0.1, 3.73, 27.89], [1.87, 5.6, 27.71], [1.86, 3.79, 28.9], [-3.8, 1.9, 7.24], [-0.01, 7.6, 8.4], [-1.9, 1.9, 8.4], [1.89, 7.6, 9.55], [-0.0, 9.49, 12.14], [-0.0, 7.59, 13.29], [-1.9, 1.9, 13.29], [1.9, 7.59, 14.45], [-0.0, 9.49, 16.91], [-0.0, 7.59, 18.06], [-1.9, 1.9, 18.06], [1.9, 7.59, 19.22], [-0.0, 9.49, 21.68], [-0.0, 7.59, 22.84], [-1.9, 1.9, 22.84], [1.9, 7.59, 23.99], [-3.79, 1.9, 26.61], [0.01, 7.54, 27.71], [-1.94, 1.84, 27.85], [1.87, 7.52, 28.82], [-1.47, 9.97, 46.52], [-2.18, 7.63, 46.5], [-1.6, 1.49, 46.37], [-0.07, 8.33, 45.36], [-3.03, 3.13, 45.29], [-2.28, 7.6, 44.01], [-4.79, 2.54, 43.77], [-2.27, 1.27, 43.51], [-2.79, 9.54, 42.31], [-0.62, 8.15, 42.26], [-1.57, 3.61, 41.01], [-2.31, 1.26, 40.98], [-4.32, 2.7, 40.96], [-2.74, 9.55, 39.7], [-0.56, 8.18, 39.62], [-2.35, 1.23, 38.4], [-2.35, 7.57, 38.17], [-4.87, 2.53, 37.94], [-2.87, 3.17, 36.71], [-0.69, 1.8, 36.63], [0.88, 8.65, 35.37], [-4.91, 2.5, 35.35], [-1.85, 7.74, 35.34], [-2.83, 3.19, 34.08], [-0.67, 1.8, 34.1], [-1.21, 10.06, 32.76], [-2.36, 1.25, 32.49], [-2.43, 7.55, 32.37], [-0.45, 8.21, 31.17], [-3.27, 3.06, 31.14], [-0.21, 6.18, 46.52], [-0.91, 3.83, 46.5], [-4.13, 9.09, 46.37], [1.19, 4.53, 45.36], [2.03, 6.92, 45.29], [-1.01, 3.8, 44.01], [0.28, 6.34, 43.77], [-4.8, 8.86, 43.51], [-1.52, 5.74, 42.31], [0.65, 4.35, 42.26], [3.49, 7.41, 41.01], [-4.84, 8.85, 40.98], [0.74, 6.49, 40.96], [-1.48, 5.75, 39.7], [0.7, 4.38, 39.62], [-4.89, 8.82, 38.4], [-1.08, 3.78, 38.17], [0.19, 6.33, 37.94], [2.19, 6.97, 36.71], [-3.22, 9.4, 36.63], [2.15, 4.85, 35.38], [0.15, 6.29, 35.35], [-0.59, 3.94, 35.33], [2.23, 6.99, 34.09], [-3.18, 9.4, 34.1], [0.04, 6.25, 32.74], [-4.83, 8.85, 32.5], [-1.11, 3.73, 32.38], [0.88, 4.39, 31.23], [1.79, 6.83, 31.18], [1.06, 2.38, 46.52], [-7.24, 3.83, 46.5], [-2.86, 5.29, 46.37], [-5.13, 4.53, 45.36], [-4.3, 6.92, 45.29], [-7.34, 3.8, 44.01], [-6.05, 6.34, 43.77], [-3.54, 5.07, 43.51], [-0.25, 1.94, 42.31], [-5.68, 4.35, 42.26], [-2.84, 7.41, 41.01], [-3.58, 5.05, 40.98], [-5.59, 6.49, 40.96], [-0.21, 1.95, 39.7], [-5.62, 4.38, 39.62], [-3.62, 5.02, 38.4], [-7.41, 3.78, 38.17], [-6.14, 6.33, 37.94], [-4.14, 6.97, 36.71], [-1.95, 5.6, 36.63], [-4.18, 4.85, 35.37], [-6.18, 6.29, 35.38], [-6.91, 3.94, 35.32], [-4.09, 6.99, 34.13], [-1.92, 5.6, 34.07], [-6.27, 6.22, 32.82], [-3.58, 5.07, 32.47], [-7.48, 3.75, 32.35], [-5.48, 4.41, 31.23], [-4.56, 6.84, 31.17]], "relaxed_positions_A": [[-3.8, 5.7, 7.24], [-3.8, 3.8, 8.4], [-1.9, 5.7, 8.4], [-1.9, 3.8, 9.55], [-3.8, 5.7, 12.14], [-3.8, 3.8, 13.29], [-1.9, 5.7, 13.29], [-1.9, 3.8, 14.45], [-3.8, 5.7, 16.91], [-3.8, 3.8, 18.06], [-1.9, 5.7, 18.06], [-1.9, 3.8, 19.22], [-3.8, 5.7, 21.68], [-3.8, 3.8, 22.84], [-1.9, 5.7, 22.84], [-1.9, 3.8, 23.99], [-3.73, 5.79, 26.62], [-3.82, 3.85, 27.59], [-1.9, 5.71, 27.92], [-2.0, 3.73, 28.91], [-3.8, 9.5, 7.24], [-3.8, 7.6, 8.4], [-1.9, 9.5, 8.4], [-1.9, 7.6, 9.55], [-3.8, 9.49, 12.14], [-3.8, 7.59, 13.29], [-1.9, 9.49, 13.29], [-1.9, 7.59, 14.45], [-3.8, 9.49, 16.91], [-3.8, 7.59, 18.06], [-1.9, 9.49, 18.06], [-1.9, 7.59, 19.22], [-3.8, 9.49, 21.68], [-3.8, 7.59, 22.84], [-1.9, 9.49, 22.84], [-1.9, 7.59, 23.99], [-3.75, 9.44, 26.57], [-3.73, 7.65, 27.91], [-1.84, 9.52, 27.74], [-1.77, 7.65, 28.96], [-0.0, 1.9, 7.24], [-0.01, 0.0, 8.4], [-5.7, 5.7, 8.4], [-5.7, 3.8, 9.55], [0.0, 1.9, 12.14], [0.0, 0.0, 13.29], [-5.7, 5.7, 13.29], [-5.7, 3.8, 14.45], [0.0, 1.9, 16.91], [0.0, 0.0, 18.06], [-5.7, 5.7, 18.06], [-5.7, 3.8, 19.22], [0.0, 1.9, 21.68], [0.0, 0.0, 22.84], [-5.7, 5.7, 22.84], [-5.7, 3.8, 23.99], [-0.04, 1.92, 26.53], [-3.78, 11.38, 27.63], [-5.69, 5.8, 27.64], [-5.67, 3.84, 28.78], [-0.0, 5.7, 7.24], [-0.01, 3.8, 8.4], [1.89, 5.7, 8.4], [1.89, 3.8, 9.55], [0.0, 5.7, 12.14], [0.0, 3.8, 13.29], [1.9, 5.7, 13.29], [1.9, 3.8, 14.45], [0.0, 5.7, 16.91], [0.0, 3.8, 18.06], [1.9, 5.7, 18.06], [1.9, 3.8, 19.22], [0.0, 5.7, 21.68], [0.0, 3.8, 22.84], [1.9, 5.7, 22.84], [1.9, 3.8, 23.99], [-0.08, 5.63, 26.57], [-0.1, 3.75, 27.77], [1.87, 5.6, 27.6], [1.85, 3.8, 28.85], [-3.8, 1.9, 7.24], [-0.01, 7.6, 8.4], [-1.9, 1.9, 8.4], [1.89, 7.6, 9.55], [0.0, 9.49, 12.14], [0.0, 7.59, 13.29], [-1.9, 1.9, 13.29], [1.9, 7.59, 14.45], [0.0, 9.49, 16.91], [0.0, 7.59, 18.06], [-1.9, 1.9, 18.06], [1.9, 7.59, 19.22], [0.0, 9.49, 21.68], [0.0, 7.59, 22.84], [-1.9, 1.9, 22.84], [1.9, 7.59, 23.99], [-3.81, 1.89, 26.5], [0.01, 7.55, 27.58], [-1.94, 1.84, 27.68], [1.87, 7.54, 28.75], [-1.48, 9.97, 46.57], [-2.19, 7.63, 46.54], [-1.61, 1.49, 46.41], [-0.08, 8.33, 45.4], [-3.04, 3.12, 45.34], [-2.29, 7.59, 44.06], [-4.8, 2.53, 43.82], [-2.28, 1.26, 43.55], [-2.8, 9.53, 42.36], [-0.63, 8.14, 42.31], [-1.58, 3.61, 41.05], [-2.32, 1.25, 41.03], [-4.33, 2.69, 41.0], [-2.75, 9.54, 39.75], [-0.57, 8.17, 39.67], [-2.37, 1.22, 38.45], [-2.36, 7.57, 38.22], [-4.88, 2.52, 37.99], [-2.88, 3.17, 36.76], [-0.7, 1.8, 36.68], [0.91, 8.66, 35.37], [-4.92, 2.5, 35.38], [-1.88, 7.73, 35.37], [-2.84, 3.18, 34.08], [-0.64, 1.8, 34.09], [-1.21, 10.05, 32.73], [-2.34, 1.26, 32.46], [-2.43, 7.56, 32.34], [-0.45, 8.24, 31.13], [-3.23, 3.04, 31.08], [-0.22, 6.17, 46.57], [-0.92, 3.83, 46.54], [-4.14, 9.08, 46.41], [1.18, 4.53, 45.4], [2.02, 6.92, 45.34], [-1.02, 3.79, 44.06], [0.26, 6.33, 43.82], [-4.81, 8.86, 43.55], [-1.53, 5.74, 42.36], [0.64, 4.35, 42.31], [3.48, 7.41, 41.05], [-4.85, 8.84, 41.03], [0.73, 6.49, 41.0], [-1.49, 5.74, 39.75], [0.69, 4.38, 39.67], [-4.9, 8.82, 38.45], [-1.09, 3.77, 38.22], [0.18, 6.32, 37.99], [2.18, 6.96, 36.76], [-3.23, 9.39, 36.68], [2.16, 4.86, 35.38], [0.14, 6.3, 35.37], [-0.62, 3.93, 35.35], [2.22, 6.99, 34.09], [-3.18, 9.41, 34.09], [0.02, 6.27, 32.69], [-4.81, 8.87, 32.46], [-1.1, 3.72, 32.35], [0.89, 4.41, 31.19], [1.78, 6.85, 31.14], [1.05, 2.37, 46.57], [-7.25, 3.83, 46.54], [-2.87, 5.29, 46.41], [-5.14, 4.53, 45.4], [-4.31, 6.92, 45.34], [-7.35, 3.79, 44.06], [-6.06, 6.33, 43.82], [-3.55, 5.06, 43.55], [-0.26, 1.94, 42.36], [-5.69, 4.35, 42.31], [-2.85, 7.41, 41.05], [-3.59, 5.05, 41.03], [-5.6, 6.49, 41.0], [-0.22, 1.95, 39.75], [-5.63, 4.38, 39.67], [-3.63, 5.02, 38.45], [-7.42, 3.77, 38.22], [-6.15, 6.32, 37.99], [-4.15, 6.96, 36.76], [-1.96, 5.6, 36.68], [-4.16, 4.85, 35.38], [-6.18, 6.29, 35.41], [-6.95, 3.93, 35.35], [-4.1, 6.98, 34.13], [-1.9, 5.61, 34.06], [-6.27, 6.22, 32.78], [-3.56, 5.05, 32.44], [-7.48, 3.76, 32.3], [-5.44, 4.41, 31.19], [-4.55, 6.84, 31.16]], "largest_force_eV_per_A": 0.026}, "notes_on_the_results": {"warnings": ["r²SCAN all but closes SnO's gap, so its edges are less sure.", "The Fermi level has reached r²SCAN's own conduction band, whose carriers hold it back, so the barriers are less sure. The edges are read just behind the relaxed atoms.", "A negative barrier's size isn't reliable, since the edges were corrected after the charge had settled, and the k-mesh misses the band's extremum. It means that there is little or no barrier, and that the other is about the gap."]}, "run_times": ["structure search with the learned potential PET-MAD and D3 (190 atoms): 866 s on 16 vCPUs (AMD EPYC).", "r²SCAN+rVV10 potentials and edges of a bulk crystal in our DFT code (4 atoms): 7 s on 16 vCPUs (Intel Xeon).", "HSE06 band edges of a bulk crystal in our DFT code (4 atoms): 8 s on 16 vCPUs (AMD EPYC).", "r²SCAN+rVV10 relaxation of a slab in our DFT code, 8 runs (90 to 190 atoms): 61 to 1,934 s each on 16 vCPUs (AMD EPYC, Intel Xeon).", "r²SCAN+rVV10 single point of a slab in our DFT code, 3 runs (190 atoms): 231 to 583 s each on 60 vCPUs (AMD EPYC, Intel Xeon).", "r²SCAN+rVV10 single point of a slab in our DFT code, 4 runs (90 to 100 atoms): 62 to 287 s each on 16 vCPUs (AMD EPYC, Intel Xeon)."]}